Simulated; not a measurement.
{"formula": "Sb2Po2S", "space_group": "R-3m", "property": "plasma frequency and Fermi velocity", "method": {"name": "r²SCAN+rVV10", "program": "The DFT code and BoltzTraP2 26.3.1", "known_error": "In our tests on 28 metals, its plasma frequencies missed the measured ones by 13% in the median and were mostly too high, most of all in the magnets Fe and FeSn, at 1.7 and 2.6 times the measured."}, "notes": ["The remaining notes are on the crystal's structure and ground state.", "Nearly all the compounds of Po from which the hull is built are copies of like elements' compounds, so a missing competing phase is likelier than usual."], "caution": "Some of these results are doubtful; see the notes after them.", "values": {"plasma_frequency_eV": null, "rms_fermi_velocity_1e5_m_per_s": null, "resistivity_times_mean_free_path_1e-16_ohm_m2": null}, "structure": {"cell": {"a": 4.23, "c": 30.106}, "sites": [["Sb", "6c", 0, 0, 0.3873], ["Po", "6c", 0, 0, 0.2189], ["S", "3a", 0, 0, 0]], "relaxed_in": "r²SCAN+rVV10", "starting_structure": "a guess, made by putting other elements into another crystal's structure, with its cell estimated from like compounds, by learned potentials and a fit to DFT's volumes"}, "ground_state": {"method": "r²SCAN+rVV10", "program": "dft", "energy_above_hull_meV_per_atom": 8, "magnetic_order": "none"}, "notes_on_the_results": {"notes": ["BoltzTraP2 interpolated the bands from 8556 irreducible k-points. The sums over the Fermi surface are at 300 K, without spin–orbit coupling. The plasma frequency is Drude's, unscreened. All electrons are taken to have one mean free path λ, which isn't calculated. Correlations that make electrons heavier are left out. The figures below failed a check, so they are only a guide, and aren't given as values.", "The plasma frequency is 0.18 eV in the ab plane and 0.21 along c, with a root mean square of 0.19. The root-mean-square velocity is 5.66 × 10⁵ m/s. On their own k-mesh, these sums have 0.001 states per eV and atom at the Fermi level.", "The resistivity times λ is 9600 × 10⁻¹⁶ Ω m² in the ab plane and 6400 along c, with a harmonic mean of 8200. A product of over 999 isn't given as a value, since it is only rough, and the k-mesh's noise can make it far too low.", "With under 0.02 states per eV and atom at the Fermi level the sums are unsure, since the k-meshes may miss or misjudge such small pockets of carriers. The valence and conduction bands overlap by next to nothing, if at all, so the number of carriers depends strongly on the temperature.", "These figures aren't settled: between the two densest k-meshes that were used, the lowest, the middle and the highest plasma frequency differ by 0.06, 0.06 and 0.07 eV, and their root mean square by 35%.", "The remaining notes are on the crystal's structure and ground state.", "The ground state's bands, in r²SCAN+rVV10, touch or overlap only slightly, and that functional can close a real gap."]}, "run_times": {"this_property": ["r²SCAN+rVV10 single point with band energies, 2 runs (5 atoms, 169 k-points): 21 s (bands at 66 k-points) and 32 s (bands at 169 k-points) on 4 vCPUs (Intel Xeon).", "r²SCAN+rVV10 single point with band energies, 11 runs (5 atoms, 169 k-points): from 6 s (bands at 320 k-points) to 90 s (bands at 2,852 k-points) on 16 vCPUs, summing to 7.2 min.", "BoltzTraP2, band interpolation and Boltzmann transport, 5 runs (5 atoms, 2 bands): from 2 s (66 irreducible k-points) to 51 s (3,000 irreducible k-points) on 4 vCPUs (AMD EPYC), summing to 64 s.", "BoltzTraP2, band interpolation and Boltzmann transport (5 atoms, 2 bands, 8,556 irreducible k-points): 4.5 min on 32 vCPUs (AMD EPYC).", "Together these used 4.5 vCPU-hours."]}}